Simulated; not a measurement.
{"series": "Adsorption of compounds of S on Si₀.₅Ge₀.₅(100)-(2×1), with one H on each dimer atom", "what_changes": "the ligands", "about": "These values are gathered from the members' own records, and the series may have further members that aren't given here. A pair of members is compared in the methods that have both. The methods disagree on it if two put it in opposite orders, each by more than any stated margin, and it's otherwise too close to tell if one is within that margin. Signs are counted likewise. A percentage is null where the mean size is within the margin. Agreement between methods doesn't show that they're right.", "quantities": [{"quantity": "adsorption energy, in eV", "methods_and_checks": ["Plane-wave PAW DFT, with one adsorbate in a periodic slab's cell. A learned potential proposed the poses, r²SCAN+rVV10 relaxed the best, and the other functionals took its lowest structure, which they relaxed again on metals and left as it was elsewhere, so another form may be lower in them. Each value is for the lowest structure found in which the adsorbate stays whole, counted from the clean slab and the free adsorbate, and is negative for binding. A member that reacted in every start, or in effect in its lowest structure, is missing. Reactions weren't searched for and no barrier was calculated, so a member with no remark on a lower product may be only metastable too. Members can also differ in their cell, as each one's coverage shows, and unlike surfaces in their slab's thickness and in how fully they're ended."], "members": [{"member": "SOCl2", "note": "0.8 per nm²; no bond to the surface; the search also met a lower product of a reaction, at -1.64 eV in r²SCAN+rVV10; its class is unchecked against measurements", "r²SCAN+rVV10": -0.36, "rev-vdW-DF2": -0.33, "RPBE-D3": -0.33, "HSE06-D3": -0.45, "ωB97M-V": -0.42}, {"member": "SF4", "note": "0.8 per nm²; no bond to the surface; the search also met a lower product of a reaction, at -1.84 eV in r²SCAN+rVV10; its class is unchecked against measurements", "r²SCAN+rVV10": -0.31, "rev-vdW-DF2": -0.26, "RPBE-D3": -0.23, "HSE06-D3": -0.3, "ωB97M-V": -0.31}, {"member": "SF6", "note": "0.8 per nm²; no bond to the surface; the search also met a lower product of a reaction, at -3.61 eV in r²SCAN+rVV10; its class is unchecked against measurements", "r²SCAN+rVV10": -0.25, "rev-vdW-DF2": -0.2, "RPBE-D3": -0.19, "HSE06-D3": -0.25, "ωB97M-V": -0.27}], "agreement": {"margin": 0.05, "all methods": {"on_each_member's_sign": {"agree": 3, "disagree": 0}, "on_each_pair's_order": {"agree": 1, "disagree": 0, "too_close_to_tell": 2}}, "rev-vdW-DF2 against r²SCAN+rVV10": {"on_each_member's_sign": {"agree": 3, "disagree": 0}, "on_each_pair's_order": {"agree": 2, "disagree": 0, "too_close_to_tell": 1}, "mean_difference": 0.0433, "mean_absolute_difference_as_percent_of_the_mean_size": 14.1, "mean_absolute_difference_in_changes_between_members_as_percent_of_their_mean_size": 18.2}, "RPBE-D3 against r²SCAN+rVV10": {"on_each_member's_sign": {"agree": 3, "disagree": 0}, "on_each_pair's_order": {"agree": 1, "disagree": 0, "too_close_to_tell": 2}, "mean_difference": 0.0567, "mean_absolute_difference_as_percent_of_the_mean_size": 18.5, "mean_absolute_difference_in_changes_between_members_as_percent_of_their_mean_size": 45.5}, "HSE06-D3 against r²SCAN+rVV10": {"on_each_member's_sign": {"agree": 3, "disagree": 0}, "on_each_pair's_order": {"agree": 1, "disagree": 0, "too_close_to_tell": 2}, "mean_difference": -0.0267, "mean_absolute_difference_as_percent_of_the_mean_size": 10.9, "mean_absolute_difference_in_changes_between_members_as_percent_of_their_mean_size": 90.9}, "ωB97M-V against r²SCAN+rVV10": {"on_each_member's_sign": {"agree": 3, "disagree": 0}, "on_each_pair's_order": {"agree": 1, "disagree": 0, "too_close_to_tell": 2}, "mean_difference": -0.0267, "mean_absolute_difference_as_percent_of_the_mean_size": 8.7, "mean_absolute_difference_in_changes_between_members_as_percent_of_their_mean_size": 54.5}}}]}